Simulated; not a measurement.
{"property": "nucleation of a metal on a surface: a small cluster, flat against heaped", "metal": "Re", "atoms": 5, "substrate": "monolayer MoS₂", "series": ["Re clusters on monolayer MoS₂, by the number of atoms", "Clusters of 5 atoms on monolayer MoS₂, by the metal", "Clusters of 5 Re atoms, by the substrate"], "slab": "It's one free-standing layer. Its cell has 48 atoms.", "method": "Plane-wave PAW DFT, with a dipole correction, a 2×2 k-mesh and 0.03 eV of Gaussian smearing, from which the energies are extrapolated to none. r²SCAN+rVV10 (cutoff 450 eV) chose the structures. PBEsol (420 eV) and rev-vdW-DF2 (420 eV) relaxed those again wherever they give a value, with no wider search. Each of these has its own lattice constant. In the DFT code each final energy had a search for lower electronic states with collinear spins, which doesn't try every magnetic order. There is no spin–orbit, zero-point or thermal term, and no vibrations were calculated. The free atom is in each method's lowest state, which needn't be the real atom's.", "search": "The learned potentials PET-MAD-S v1.6.0 and PET-OMat-S v1.0.0 (with D3) and a third one relaxed 470 random, grown and altered starts, and any that split or came within 4.3 Å of its periodic image was dropped. r²SCAN+rVV10 at 450 eV on a 1×1 k-mesh shifted off Γ began to relax 28 of their low structures, and went on with 5, of which 3 had the full settings. A potential also chose some of the relaxations' steps, but every structure here ends on DFT's own forces (at most 0.06 eV/Å, or 0.08 in the other relaxed methods).", "definitions": "A cluster is heaped if an atom sits on top of others, or stands over 1.2 Å above one and clearly further from the slab, so an upright one counts. Any other is called flat, and can be tilted, puckered or even three-dimensional. Either may be a saddle. One under which a bond of the slab has parted counts apart, as reacted. Reactions, alloying and defects weren't searched for. But for their difference, the energies are of the lower of flat and heaped, and a positive binding is a gain.", "known_errors": "This method missed our own marks against measurements. In r²SCAN+rVV10, dimers' binding on metals had a median error of 47% (0.09 eV; always guessing the measured median gives 34%), too strong in 6 of 14, with the right sign in 10 of 11 changes over 0.1 eV. Lone atoms' binding, nearly all on metals, had a median error of 26% (0.53 eV; always guessing the measured median gives 15%), too strong in 21 of 26, with the right sign in 48 of 62 changes over 0.1 eV. Whether the flat cluster of six is the lower gave the observed wetting in 50 of 59 pairs, and wrongly said 'wets' in 9 and 'does not wet' in 0, while guessing that metals alone are wetted gets 50. No nitride, silica or passivated face was among these. A search of twice the effort from another seed, on 25 random pairs of this sort, ended over 0.1 eV lower for 8 of 129 structures and as much higher for 1 (by at most 1.2 eV, or 11% of that one's binding against free atoms). It found 6 forms that the first hadn't, and missed 3. With a denser mesh (and a metal one layer thicker) or a wider sheet, the binding per atom of 12 clusters of four against free atoms moved by at most 0.09 eV (2%). Heaped less flat moved by at most 0.11 eV (10% of its mean size), but for one case whose new search missed the lowest heap, by 2.0 eV.", "doubts": ["Some of these results are doubtful; see the notes after them."], "energies_eV": {"heaped less flat, for the whole cluster (positive if flat is lower)": {"r²SCAN+rVV10": -2.45, "PBEsol": -2.88, "rev-vdW-DF2": -2.3}, "binding per atom, against lone adatoms": {"r²SCAN+rVV10": 2.87, "PBEsol": 3.02, "rev-vdW-DF2": 3.02}, "binding of the last atom, against a lone adatom": {"r²SCAN+rVV10": 3.5, "PBEsol": 3.6, "rev-vdW-DF2": 3.75}, "energy per atom over the bulk metal": {"r²SCAN+rVV10": 3.41, "PBEsol": 3.27, "rev-vdW-DF2": 3.2}, "binding per atom, against free atoms": {"r²SCAN+rVV10": 4.55, "PBEsol": 5.52, "rev-vdW-DF2": 4.89}}, "agreement_on_the_sign": {"heaped less flat, for the whole cluster (positive if flat is lower)": "all 3 methods agree", "binding per atom, against lone adatoms": "all 3 methods agree"}, "structures_in_r²SCAN+rVV10": {"surface_cell_ang": [[12.69, 0.0], [6.34, 10.99]], "flat": {"shape": "planar", "raised_atoms": 0, "distances_between_neighbours_ang": [2.23, 2.23, 2.4, 2.4, 2.43, 2.43, 2.91], "each_atom's_nearest_in_the_slab_ang": ["S 2.27", "S 2.27", "S 2.37", "S 2.27", "S 2.36"], "heights_over_the_clean_slab's_highest_atom_but_H_ang": [2.16, 2.25, 2.29, 2.25, 2.29], "largest_move_of_a_slab_atom_but_H_ang": 0.1, "bader_charge_e": 1.17, "atoms'_Hirshfeld_moments_muB": [-0.1, -0.1, 0.7, -0.1, 0.7], "moment_of_the_cell_muB": 1.0, "highest_filled_and_lowest_empty_level_on_the_mesh_from_the_vacuum_eV": [-4.81, -4.51], "binding_within_the_cluster_lifted_off_and_frozen_eV": 14.99, "binding_of_that_frozen_cluster_to_the_slab_eV": 5.33, "distance_to_its_periodic_image_ang": 7.9, "atoms_from_its_middle_ang": ["Re 0.65 -0.37 -0.09", "Re -1.76 -0.66 0.00", "Re -0.48 -2.49 0.04", "Re -0.31 1.86 0.00", "Re 1.91 1.67 0.04"], "nearest_slab_atoms_ang": ["S -2.31 -0.54 -2.20", "S -0.68 2.27 -2.20", "S 0.92 -0.53 -2.34", "S 2.48 2.22 -2.19", "S -0.68 -3.25 -2.19"]}, "heaped": {"shape": "three-dimensional", "raised_atoms": 2, "distances_between_neighbours_ang": [2.24, 2.33, 2.33, 2.58, 2.58, 2.65, 2.65, 2.73], "each_atom's_nearest_in_the_slab_ang": ["S 3.85", "S 2.26, S 2.33, S 2.43", "S 2.25, S 2.39, S 2.39", "S 3.85", "S 2.26, S 2.33, S 2.43"], "heights_over_the_clean_slab's_highest_atom_but_H_ang": [3.4, 1.38, 1.38, 3.4, 1.38], "largest_move_of_a_slab_atom_but_H_ang": 0.26, "bader_charge_e": 1.51, "atoms'_Hirshfeld_moments_muB": [0.2, 0.0, 0.1, 0.2, 0.0], "moment_of_the_cell_muB": 1.0, "highest_filled_and_lowest_empty_level_on_the_mesh_from_the_vacuum_eV": [-3.8, -3.6], "binding_within_the_cluster_lifted_off_and_frozen_eV": 15.62, "binding_of_that_frozen_cluster_to_the_slab_eV": 7.15, "distance_to_its_periodic_image_ang": 10.0, "atoms_from_its_middle_ang": ["Re 1.12 0.23 1.21", "Re 1.37 -0.91 -0.81", "Re 0.00 1.37 -0.81", "Re -1.12 0.22 1.21", "Re -1.37 -0.91 -0.81"], "nearest_slab_atoms_ang": ["S 0.00 -0.17 -2.45", "S 3.15 -0.20 -2.14", "S -3.15 -0.20 -2.14", "S 1.58 2.59 -2.12", "S -1.58 2.59 -2.12", "S 1.59 -2.93 -2.14", "S -1.59 -2.93 -2.14", "Mo 0.00 1.70 -3.83", "Mo 1.61 -1.14 -3.86", "Mo -1.61 -1.14 -3.86"]}}, "lone_adatom": {"binding_against_the_free_atom_eV": {"r²SCAN+rVV10": 1.69, "PBEsol": 2.49, "rev-vdW-DF2": 1.86}, "in_r²SCAN+rVV10": {"each_atom's_nearest_in_the_slab_ang": ["S 2.21, S 2.21, S 2.21"], "heights_over_the_clean_slab's_highest_atom_but_H_ang": [1.24], "largest_move_of_a_slab_atom_but_H_ang": 0.08, "bader_charge_e": 0.66, "atoms'_Hirshfeld_moments_muB": [1.7], "moment_of_the_cell_muB": 3.0, "highest_filled_and_lowest_empty_level_on_the_mesh_from_the_vacuum_eV": [-5.04, -4.4]}}, "free_atom's_unpaired_electrons": {"r²SCAN+rVV10": 5.0, "PBEsol": 5.0, "rev-vdW-DF2": 5.0, "HSE06+D3(BJ)": 5.0}, "bulk_metal_cohesive_energy_eV": {"r²SCAN+rVV10": 7.96, "PBEsol": 8.79, "rev-vdW-DF2": 8.08}, "clean_slab_in_r²SCAN+rVV10": {"band_edges_from_the_vacuum_on_a_3x3_mesh_through_Gamma_eV": [-6.16, -4.39]}, "other_runs": "Those of the lone adatom, the clean slab and the other references are in this pair's record of two atoms, and each smaller cluster's in its own.", "notes_on_the_results": {"doubts": ["The lone adatom is only metastable. A separate search found one that stretches or opens a bond of the surface, and is more strongly bound by 1.68 eV in PBEsol (40% of its binding), 1.81 eV in rev-vdW-DF2 (49% of its binding) and 1.70 eV in r²SCAN+rVV10 (50% of its binding).", "With 2 Re, a flat structure that was about 0.7 eV lower on the rough settings didn't keep that form as it was relaxed further. So the flat one that is left lies high, and the energies that would rest on it are left out.", "With 2, 3 and 4 Re a reacted structure lies lower in r²SCAN+rVV10, so the intact ones that the energies use are only metastable.", "The program questioned the state or energy of the flat cluster of 4 in rev-vdW-DF2 (unconfirmed_state), the flat cluster of 4 in HSE06+D3(BJ) (dispersion_reference_change) and the heaped cluster in PBEsol (unconfirmed_state)."]}, "run_times": ["relaxations with a learned potential, and not DFT, 5 runs (53 atoms): 2 to 26 s each on one shared H100.", "search for a cluster's structures on the learned potential PET-MAD-S v1.6.0 (53 atoms): 244 s on 8 vCPUs (AMD EPYC).", "search for a cluster's structures on the learned potential PET-OMat-S v1.0.0 (53 atoms): 324 s on 8 vCPUs (AMD EPYC).", "r²SCAN+rVV10 points of a first look at a cluster, in the DFT code, 16 runs (53 atoms): 159 to 573 s each on 8 vCPUs (AMD EPYC, AMD EPYC 9755, Intel Xeon).", "r²SCAN+rVV10 points of a first look at a cluster (first steps chosen on PET-OMat-S v1.0.0, corrected to them), in the DFT code, 6 runs (53 atoms): 317 to 1,730 s each on 8 vCPUs (AMD EPYC 9755, Intel Xeon).", "r²SCAN+rVV10 points of a first look at a cluster (first steps chosen on PET-MAD-S v1.6.0, corrected to them), in the DFT code, 6 runs (53 atoms): 349 to 452 s each on 8 vCPUs (AMD EPYC 9755, Intel Xeon).", "r²SCAN+rVV10 points that relax a cluster, in the DFT code, 2 runs (53 atoms): 145 to 336 s each on 8 vCPUs (AMD EPYC 9755).", "r²SCAN+rVV10 points that relax a cluster (first steps chosen on PET-OMat-S v1.0.0, corrected to them), in the DFT code, 2 runs (53 atoms): 1,766 to 1,887 s each on 8 vCPUs (AMD EPYC 9755, Intel Xeon).", "r²SCAN+rVV10 points that relax a cluster (first steps chosen on PET-MAD-S v1.6.0, corrected to them), in the DFT code (53 atoms): 199 s on 8 vCPUs (AMD EPYC 9755).", "r²SCAN+rVV10 points that relax a cluster, with the search for lower states, in the DFT code, 2 runs (53 atoms): 469 to 483 s each on 16 vCPUs (Intel Xeon, Intel Xeon 6975P-C).", "r²SCAN+rVV10 points that relax a cluster, with the search for lower states (first steps chosen on PET-MAD-S v1.6.0, corrected to them), in the DFT code (53 atoms): 321 s on 16 vCPUs (Intel Xeon).", "PBEsol points that relax a cluster, with the search for lower states, in the DFT code (53 atoms): 358 s on 16 vCPUs (AMD EPYC 9755).", "rev-vdW-DF2 points that relax a cluster, with the search for lower states, in the DFT code (53 atoms): 441 s on 16 vCPUs (Intel Xeon Platinum 8488C).", "r²SCAN+rVV10 single points of a cluster lifted off its slab, with the search for lower states, in the DFT code, 2 runs (5 atoms): 299 to 556 s each on 8 vCPUs (AMD EPYC 9755).", "PBEsol points that relax a cluster, with the search for lower states (first steps chosen on PET-MAD-S v1.6.0, corrected to them), in the DFT code (53 atoms): 662 s on 16 vCPUs (Intel Xeon).", "rev-vdW-DF2 points that relax a cluster, with the search for lower states (first steps chosen on PET-MAD-S v1.6.0, corrected to them), in the DFT code (53 atoms): 602 s on 16 vCPUs (Intel Xeon)."]}